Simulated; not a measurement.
{"reaction": "Ru(C2H5)Cp(CO)2 + Si(NH2)(OSiH3)3 → Ru(C2H5)(NH2)(CO)2 + Si(OSiH3)3(cyclo[CHCHCHCHCH])", "site": "Si(NH2)(OSiH3)3 stands for an amino group on oxide. The surface is silicon oxynitride.", "what": "Exchange. It breaks Ru–C and Si–N, and makes Ru–N and Si–C.", "abbreviations": {"Cp": "cyclopentadienyl, C5H5"}, "about": "In area-selective deposition, unwanted growth often starts at a few sites or flaws of the surface that should stay bare. This is one first reaction at such a site, of a precursor, a fragment of one, an inhibitor, a co-reactant or a by-product. The second reactant is a small molecule that stands for one site of a surface, and its other groups only cap the bonds that would go on into the solid. It's free in the gas, so it lacks the solid's stiffness, crowding and neighbouring sites, and a cap that bends round and binds can set a value or a trend. Each molecule is taken as a monomer, though some dimerise, as many of Al's do. The entropies and rates are those of two free molecules, so they don't give a chance of sticking to a surface. The reaction was listed by rule, so the same pair may react faster in another way, and its molecules may never have been made. A complex may be held by a cap, and needn't be the lowest. Formulas show which atoms were joined at the start, and no multiple bonds.", "method": {"program": "PySCF 2.15.1, in Gaussian basis sets with density fitting. Elements beyond Kr have scalar-relativistic core potentials, and lighter ones no relativity.", "search": "The learned potential OrbMol-v2 searched each molecule's shapes, conformers and spins. It sought the path from random guesses with the bonds half made, and by drawing the free molecules together, and followed each saddle down on both sides. Isomers of one complex are taken to interconvert freely.", "structures": "The lowest few forms of each molecule and the lowest path's saddles were relaxed in ωB97X-D3(BJ), in def2-TZVP with def2-SVP on C and H. So were that path's intermediates, and the reactants' complex and the deepest one where the potential binds them by over 34 kJ/mol, in one whole spin. That functional also gave the harmonic vibrations (by finite differences), the dipoles, the Mayer bond orders and the Hirshfeld charges, whose free atoms are spherical, spin-restricted Hartree–Fock ones.", "energies": "Single points on those structures in def2-TZVPD, with no counterpoise correction. ωB97M-V is the main method, and each molecule has the spin that is lowest in it. Open shells are unrestricted, and so is a singlet saddle, pair's complex or molecule with a partly filled d shell, where ωB97X-D3(BJ) finds that lower. Those states were tested for stability only in that functional, from which the others start. The d⁰ molecules of Cr, Ru and Os were tested too, unless a doubt says otherwise, but are taken as open shells only where all four functionals prefer that by 8 kJ/mol or more, since exact exchange favours it. Other singlet molecules are restricted and untested. r²SCAN has no exact exchange, and usually puts barriers too low. Spin–orbit coupling is left out, but for the levels of free O, OH and halogen atoms, which are from separate first-order PBE0 runs in our DFT code.", "thermal_terms": "Ideal gases at 1 bar, of rigid rotors with unscaled harmonic vibrations, each in one conformer. The entropy of modes under about 100 cm⁻¹ is damped by Grimme's formula. All the methods share these terms.", "rates": "Transition-state theory from the free reactants over each saddle, with Eckart's tunnelling. That is in series with their meeting, as hard spheres 5 Å across, and with the products' parting, by detailed balance with such a meeting (or for a single product, with its falling apart at kT/h). They're forward rates, in the limit of high pressure, with any complex in a steady state. An error of 10 kJ/mol changes one eightfold at 300 °C. The shared entropies' error can be tenfold too, and isn't in the spread."}, "known_errors": ["Against measurements on small molecules, ωB97M-V missed three of our five marks. Its reaction enthalpies are off by 7 kJ/mol on average (8%) in 27 cases with no transition metal, which passed, and by 20 (24%) in 14 with one, which missed. Its 16 rates of abstraction are off threefold on average, which passed. Its 12 other rates are off twentyfold, and their changes between like cases by 106%, which missed. The worst are its only two of transition metals: Ti(NMe2)4 with NH3 is ten million times too slow, for no known reason, and Fe(CO)4 with H2, which changes spin, 20,000 times too fast. Its 20 activation energies are off by 7 kJ/mol (42%), which missed. In that order CCSD(T), which lacks that Ti case, is off by 6%, 16%, elevenfold, eightfold and 21%. Four more cases have no calculated rate. Nearly all the rates are of silanes and germanes, and none is of Mo, W, Ru, Rh or Ir, nor of an exchange between centres, a silylation, an addition to an oxo or a transfer of O.", "In 47 random cases with a rate, most of them small, a separate search from other random starts gave one over ten times higher in 1 (2%), by 300,000 times, and over ten times lower in 2.", "DFT refines only the potential's lowest saddle for a stage, unless that fails. ", "No site's model was checked against a measurement on a surface. So a small difference between two sites may be chance."], "molecules": {"Ru(C2H5)Cp(CO)2": {"spin": "singlet", "reacting_bonds": ["Ru–C 2.25 Å, order 0.38; summed over that group's 5 donor atoms, 1.82"], "charges_e": ["Ru +0.33"], "dipole_D": 2.94, "symmetry_number": 1}, "Si(NH2)(OSiH3)3": {"spin": "singlet", "reacting_bonds": ["Si–N 1.70 Å, order 1.31"], "charges_e": ["Si +0.58"], "dipole_D": 1.16, "symmetry_number": 1}, "Ru(C2H5)(NH2)(CO)2": {"spin": "singlet", "reacting_bonds": ["Ru–N 1.96 Å, order 0.88"], "charges_e": ["Ru +0.35"], "dipole_D": 3.12, "symmetry_number": 1}, "Si(OSiH3)3(cyclo[CHCHCHCHCH])": {"spin": "singlet", "reacting_bonds": ["Si–C 1.87 Å, order 0.98"], "charges_e": ["Si +0.56"], "dipole_D": 0.71, "symmetry_number": 1}}, "reaction_enthalpy_at_298_K_kJ_mol": {"ωB97M-V": 246.9, "PW6B95-D3(BJ)": 238.2, "PBE0-D3(BJ)": 230.9, "r²SCAN-D4": 224.0, "range": "22.9 kJ/mol, 10% of their mean size", "signs": "agree"}, "of_which_zero_point_kJ_mol": -2.8, "reaction_entropy_at_298_K_J_mol_K": -5.8, "ωB97M-V_reaction_free_energy_at_1_bar_kJ_mol": {"100 °C": 248.8, "200 °C": 248.9, "300 °C": 249.0, "400 °C": 249.0}, "paths": [{"whole_spin": "singlet", "tries": 372, "path": "The lowest that one search found. A lower one may exist.", "another_search": "Those tries were in two searches, of which the other gave a path that DFT didn't confirm whole.", "stages": [{"saddle_between": "the reactants' complex and an intermediate with both the old and the new bonds, by descents on the potential, whose saddle is like this one", "imaginary_mode_cm-1": "165i", "enthalpy_over_the_free_reactants_at_298_K_kJ_mol": {"ωB97M-V": 129.8, "PW6B95-D3(BJ)": 118.1, "PBE0-D3(BJ)": 122.5, "r²SCAN-D4": 117.0, "range": "12.8 kJ/mol, 11% of their mean size", "signs": "agree"}, "of_which_zero_point_kJ_mol": 10.5, "entropy_at_298_K_J_mol_K": -263.3, "parting": ["Ru–C 2.38 Å, order 0.35; summed over that group's 5 donor atoms, 0.61", "Si–N 1.78 Å, order 1.05"], "forming": ["Ru–N 2.22 Å, order 0.38", "Si–C 2.38 Å, order 0.48"], "other_bonds_between_the_two": ["Ru–O 2.28 Å, order 0.17"], "charge_on_the_first_reactants_atoms_e": 0.02, "structure_Å": "Ru 0.00 0.00 0.00; C 1.68 0.63 1.08; H 2.08 1.58 0.70; H 1.35 0.84 2.11; C 2.81 -0.40 1.10; H 2.52 -1.34 1.60; H 3.16 -0.65 0.09; H 3.69 -0.01 1.66; C -0.67 -1.16 1.97; H 0.32 -1.12 2.43; C -1.68 -0.18 2.17; H -1.52 0.82 2.57; C -2.94 -0.77 1.88; H -3.90 -0.26 1.90; C -2.73 -2.11 1.55; H -3.50 -2.83 1.28; C -1.33 -2.38 1.55; H -0.91 -3.38 1.69; C 0.88 0.62 -1.51; O 1.48 1.05 -2.38; C -0.68 1.70 0.28; O -1.07 2.77 0.44; N 0.62 -2.11 -0.33; H 0.98 -2.46 0.54; H 1.31 -2.27 -1.06; Si -1.04 -2.56 -0.80; O -0.69 -2.82 -2.43; Si -0.08 -2.04 -3.72; H -0.72 -0.71 -3.91; H 1.39 -1.82 -3.51; H -0.27 -2.87 -4.93; O -1.86 -3.96 -0.59; Si -2.31 -5.05 -1.75; H -1.14 -5.72 -2.35; H -3.14 -6.07 -1.05; H -3.13 -4.41 -2.80; O -1.78 -1.08 -0.94; Si -3.24 -0.44 -1.36; H -4.33 -1.39 -1.02; H -3.24 -0.23 -2.83; H -3.41 0.85 -0.67"}, {"saddle_between": "an intermediate with both the old and the new bonds and the products' complex, by descents on the potential, whose saddle is like this one", "imaginary_mode_cm-1": "96i", "enthalpy_over_the_free_reactants_at_298_K_kJ_mol": {"ωB97M-V": 202.2, "PW6B95-D3(BJ)": 192.6, "PBE0-D3(BJ)": 185.8, "r²SCAN-D4": 180.3, "range": "21.9 kJ/mol, 12% of their mean size", "signs": "agree"}, "of_which_zero_point_kJ_mol": 2.9, "entropy_at_298_K_J_mol_K": -227.1, "parting": ["Ru–C 3.38 Å, order 0.04", "Si–N 2.85 Å, order 0.11"], "forming": ["Ru–N 2.01 Å, order 0.75", "Si–C 1.87 Å, order 1.00"], "other_bonds_between_the_two": ["Ru–O 2.20 Å, order 0.16"], "charge_on_the_first_reactants_atoms_e": 0.12, "structure_Å": "Ru 0.00 0.00 0.00; C -0.03 0.38 2.02; H 0.12 1.47 2.14; H -1.09 0.18 2.29; C 0.91 -0.38 2.95; H 0.72 -1.46 2.92; H 0.79 -0.04 3.99; H 1.96 -0.22 2.67; C -2.97 -0.14 -4.11; H -3.81 0.51 -4.38; C -2.04 0.14 -2.98; H -1.60 1.14 -2.93; C -1.06 -0.99 -3.05; H -0.19 -1.10 -2.39; C -1.44 -1.85 -4.02; H -0.95 -2.79 -4.29; C -2.63 -1.32 -4.69; H -3.15 -1.80 -5.52; C 0.71 -1.74 0.24; O 1.16 -2.79 0.34; C 1.70 0.68 -0.06; O 2.75 1.13 -0.08; N -0.90 1.70 -0.57; H -1.67 2.03 0.01; H -0.36 2.52 -0.81; Si -2.98 -0.07 -1.38; O -4.04 -1.31 -1.53; Si -4.96 -2.33 -2.42; H -5.93 -2.96 -1.49; H -5.71 -1.58 -3.46; H -4.13 -3.38 -3.05; O -2.11 -0.63 -0.06; Si -2.52 -2.05 0.74; H -1.63 -2.15 1.91; H -3.93 -1.98 1.20; H -2.30 -3.21 -0.16; O -3.86 1.23 -0.98; Si -5.43 1.36 -0.49; H -5.70 2.80 -0.23; H -6.34 0.87 -1.55; H -5.65 0.58 0.75"}], "lowest_complexes_found": [{"what": "the reactants' complex", "enthalpy_over_the_free_reactants_at_298_K_kJ_mol": {"ωB97M-V": -25.9, "PW6B95-D3(BJ)": -26.1, "PBE0-D3(BJ)": -27.4, "r²SCAN-D4": -24.6, "range": "2.8 kJ/mol, 11% of their mean size", "signs": "agree"}, "entropy_at_298_K_J_mol_K": -193.1, "parting": ["Ru–C 2.24 Å, order 0.40; summed over that group's 5 donor atoms, 1.87", "Si–N 1.69 Å, order 1.35"], "forming": ["Ru–N 3.86 Å, order 0.00", "Si–C 4.00 Å, order 0.00"], "charge_on_the_first_reactants_atoms_e": 0.07}, {"what": "an intermediate with both the old and the new bonds", "enthalpy_over_the_free_reactants_at_298_K_kJ_mol": {"ωB97M-V": 97.1, "PW6B95-D3(BJ)": 98.0, "PBE0-D3(BJ)": 92.6, "r²SCAN-D4": 90.8, "range": "7.2 kJ/mol, 8% of their mean size", "signs": "agree"}, "entropy_at_298_K_J_mol_K": -256.3, "parting": ["Ru–C 2.53 Å, order 0.30; summed over that group's 5 donor atoms, 0.59", "Si–N 1.84 Å, order 0.91"], "forming": ["Ru–N 2.15 Å, order 0.45", "Si–C 1.91 Å, order 0.93"], "other_bonds_between_the_two": ["Ru–O 2.09 Å, order 0.24"], "charge_on_the_first_reactants_atoms_e": 0.18}]}], "rates": {"caution": "Some of these results are doubtful; see the notes after them.", "°C": [100, 200, 300, 400], "log10_rate_constant_cm3_per_molecule_and_s": {"ωB97M-V": [-46.6, -40.5, -36.4, -33.5], "PW6B95-D3(BJ)": [-45.3, -39.4, -35.5, -32.8], "PBE0-D3(BJ)": [-44.3, -38.6, -34.9, -32.3], "r²SCAN-D4": [-43.6, -38.0, -34.4, -31.9], "range": [3.0, 2.5, 2.0, 1.6]}, "ωB97M-V_log10_chance_per_collision": [-36.9, -30.8, -26.8, -24.0], "ωB97M-V_limited_at_300_°C_by": "a saddle", "ωB97M-V_tunnelling_factor_at_the_highest_saddle": [1.0, 1.0, 1.0, 1.0], "notes_on_the_results": {"caution": ["The other search's path has no rate, and may lie lower, so the real rate may be far higher than the one given."]}}, "doubts": ["Some of these results are doubtful; see the notes after them."], "notes_on_the_results": {"doubts": ["The highest saddle is also held by another of the model's groups (Ru–O 2.20 Å, order 0.16). Unless that is a neighbouring group of the site itself, a surface may not offer it, so the saddle may lie too low.", "The other search's path has no rate, and may lie lower, so the real rate may be far higher than the one given."]}, "run_times": ["search over shapes, conformers and spins, with the learned potential OrbMol-v2, 3 runs (15 to 22 atoms): 64 to 219 s each on 4 vCPUs (AMD EPYC, Intel Xeon).", "ωB97X-D3(BJ) relaxations and vibrations, and single points in four functionals, in PySCF, 2 runs (15 to 22 atoms): 1,229 to 4,046 s each on 8 vCPUs (AMD EPYC).", "ωB97X-D3(BJ) relaxations and vibrations, and single points in four functionals, in PySCF, 2 runs (19 to 26 atoms): 1,183 to 2,479 s each on 16 vCPUs (AMD EPYC).", "search over shapes, conformers and spins, with the learned potential OrbMol-v2 (26 atoms): 172 s on 16 vCPUs (AMD EPYC).", "search for a reaction's path, with the learned potential OrbMol-v2, 3 runs (41 atoms): 4,601 to 6,289 s each on 16 vCPUs (AMD EPYC).", "ωB97X-D3(BJ) saddle search and vibrations, and single points in four functionals, in PySCF, 3 runs (41 atoms): 12,628 to 41,153 s each on 32 vCPUs (AMD EPYC).", "a saddle search in PySCF, with no result as it passed its time limit: 60,004 s on 32 vCPUs (AMD EPYC).", "ωB97X-D3(BJ) saddle search and vibrations, and single points in four functionals, in PySCF (41 atoms): 53,416 s on 60 vCPUs (AMD EPYC).", "ωB97X-D3(BJ) relaxation of a complex, its vibrations, and single points in four functionals, in PySCF, 4 runs (41 atoms): 15,367 to 20,359 s each on 32 vCPUs (AMD EPYC, Intel Xeon)."]}